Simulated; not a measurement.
{"material": "C2/m Nb₆C₅(11-1) on P4₂/nmc HfO₂(101)", "family": "metals on semiconductors and insulators", "design": {"substrate": "HfO2 P4_2/nmc", "film": "Nb6C5", "fit": 1}, "method": "One abrupt interface between two stoichiometric slabs in vacuum, at 0 K, with the film strained to the substrate. Indices are on the axes of each space group's standard setting. Each crystal was relaxed beforehand in r²SCAN+rVV10 in VASP. The learned potential PET-MAD ranked its faces and endings, and with D3 chose the arrangement, and but for magnetic metals and some other magnets set the film's thinning and inner displacements and each slab's far face, which DFT holds as they are. r²SCAN+rVV10 in our DFT code (PAW, 480 eV, dipole correction) relaxed up to 6 Å on each side of the interface, and the same atoms of each slab alone, for up to three pairs of endings. The values are those of the pair with the highest work of separation less the cost of its two cuts, which is the potential's less what the bare slabs gain in DFT. Band edges are those of the unstrained bulk crystals in HSE06, plus any spin–orbit shift from r²SCAN in VASP, lined up by the atoms' potentials in each slab's middle, and followed to the interface along any field there.", "check_against_measurements": {"summary": "The barriers were compared with published measurements on 249 pairs, whatever face was measured and with a pair's two barriers related by its measured gap, and were 0.45 eV off for electrons and 0.53 for holes (root mean square), with the largest misses on wide gaps. Their differences between two substrates under one metal beat predicting none, though for electrons only narrowly without the gaps of over 5 eV, but those between two metals on one substrate didn't: they were 0.44 eV off against 0.38, though 70% of those measured at 0.2 eV or more had the right sign. The works were compared with those of 62 pairs, mostly from liquid drops on ceramics or glass and then raised by 28% (the median by which the solid metals' calculated surface energies exceed their liquids' measured surface tensions), and were 0.76 J/m² too high on average, most of all on nitrides, SiC and diamond, and their differences were worse than predicting none (1.04 against 0.54 J/m²). The dipole is unchecked. Where two metals' barriers were calculated to differ by 0.65 eV or more, the measured difference was typically a third of that, so a ranking of metals is the calculation's, and may not hold in real contacts. The 25 electron barriers that were calculated at 0.6 eV or less, with 1.5 eV or more for holes, were 0.5 eV too low on average. About a fifth of the library was added after this comparison: most of its magnets, ordered alloys and semimetals, every crystal of over 24 atoms, and those with Pr, Nd or a noble gas. Eleven electron barriers with those metals, seven of them Cr's, were then 0.77 eV off, or 0.43 without Cr on BN, which was 2.2 eV too low. Three more were stopped unfinished.", "properties": {"electron barrier": {"bar": "missed, with an error in a change of substrate of 0.63 eV, against a bar of 0.40 and 1.31 for predicting no change", "least_change_taken_as_resolved": "0.65 eV"}, "hole barrier": {"bar": "missed, with an error in a change of substrate of 0.80 eV, against a bar of 0.40 and 1.71 for predicting no change", "least_change_taken_as_resolved": "0.8 eV"}}, "failed": {"a barrier's change between two metals on one substrate": "an error of 0.44 eV, against a bar of 0.40 and 0.38 for predicting no change", "work of separation": "an error in a change of 1.04 J/m², against a bar of 0.45 and 0.54 for predicting no change"}}, "known_limit": "Against measurements of liquid metals on crystals with a gap, this method's works of separation did worse than predicting no change. They are those of ideal, clean faces, and can be many times the measured ones, above all on diamond, SiC and nitrides.", "warnings": ["Nothing tests how far the two crystals would react in time, or whether this interface could be grown. Other faces, endings or oxygen contents can give very different values."], "substrate": {"formula": "HfO2", "space_group": "P4_2/nmc", "lattice_lengths_A": [3.564, 3.564, 5.152], "face": "(101)", "cells_in_the_ending": 1, "outer_planes_before_relaxing": "O₂, Hf₂ at 0.9 Å, O₂ at 1.6 Å, O₂ at 3.1 Å", "on_the_relaxed_bare_face": "each element's outermost atom lies at a depth of 0.0 Å for O and 0.8 Å for Hf", "hse06_gap_eV": 6.3, "r2scan_rvv10_gap_without_spin_orbit_coupling_eV": 5.16, "spin_orbit_coupling_included": true, "bare_ionisation_energy_eV": 8.32, "bare_electron_affinity_eV": 2.02}, "film": {"formula": "Nb6C5", "space_group": "C2/m", "lattice_lengths_A": [5.478, 9.474, 5.469], "face": "(11-1)", "cells_in_the_ending": 1, "outer_planes_before_relaxing": "Nb₂, C₂ at 0.7 Å, Nb₂ at 1.3 Å, C₂ at 2.0 Å", "on_the_relaxed_bare_face": "each element's outermost atom lies at a depth of 0.0 Å for Nb and 0.4 Å for C", "note": "The lattice lengths are the unstrained crystal's, and the bare levels the strained film's.", "bare_work_function_eV": 3.56}, "fit": "2 cells of Nb₆C₅(11-1) on 3 of HfO₂(101), with [112] along [1-1-1], in 67.0 Å² and 192 atoms; the film is strained by +3.8% and −2.3% in the plane and −0.2% along its normal", "values": {"electron_barrier_eV": 1.82, "hole_barrier_eV": 4.48, "work_of_separation_J_per_m2": 2.02, "shortest_distance_across_A": 2.07, "interface_dipole_eV": -0.28}, "standard_errors": {}, "definitions": {"electron_barrier_eV": "The substrate's conduction edge less the Fermi level.", "hole_barrier_eV": "The Fermi level less the substrate's valence edge.", "work_of_separation_J_per_m2": "The energy to part the interface into two relaxed slabs, with the film still strained.", "shortest_distance_across_A": "The shortest distance between an atom of the substrate and one of the film.", "interface_dipole_eV": "How far joining raises the film's levels against the substrate's, from where a common vacuum level puts them."}, "search": ["the learned potential PET-MAD, with D3's dispersion, relaxed 32 placings of 2 pairs of endings, and has a work of separation of 2.19 J/m² for this one", "HfO₂ ends, before relaxing and in one cell of its face, in O₂, Hf₂ at 0.9 Å, O₂ at 1.6 Å, O₂ at 3.1 Å", "Nb₆C₅ ends, before relaxing and in one cell of its face, in Nb₂, C₂ at 0.7 Å, Nb₂ at 1.3 Å, C₂ at 2.0 Å"], "other_endings": ["in the same DFT with Nb₆C₅ ending in C, Nb₂ at 0.7 Å, C₂ at 1.4 Å, Nb₂ at 2.0 Å, which ranks 0.19 J/m² behind: electron barrier 2.12 eV, hole barrier 4.19 eV, dipole +0.20 eV and work of separation 1.83 J/m², with a bare work function of 4.33 eV for Nb₆C₅ and Nb–O nearest across (its joined cell's furthest atom, of O, moved 0.82 Å)"], "bonding": "shortest distance across 2.07 Å (Nb–O, the film's atom first); contacts within 1.17 times their covalent radii and 0.7 Å of both atoms' shortest: Nb–O 7.5 per nm² at 2.07–2.23 Å, Nb–Hf 1.5 per nm² at 3.52 Å", "structure": {"cell_A": [[3.564, 6.265, 0.0], [-7.128, 6.265, 0.0], [0.0, 0.0, 46.08]], "symbols": "O O Hf Hf O O O O Hf Hf O O O O Hf Hf O O O O Hf Hf O O O O Hf Hf O O O O Hf Hf O O O O Hf Hf O O O O Hf Hf O O O O Hf Hf O O O O Hf Hf O O O O Hf Hf O O O O Hf Hf O O O O Hf Hf O O O O Hf Hf O O O O Hf Hf O O O O Hf Hf O O O O Hf Hf O O O O Hf Hf O O O O Hf Hf O O O O Hf Hf O O O O Hf Hf O O C Nb Nb C C Nb Nb C C Nb Nb C Nb Nb C C Nb Nb C C Nb Nb C Nb Nb C C Nb Nb C C Nb Nb C Nb Nb C C Nb Nb C C Nb Nb C Nb Nb C C Nb Nb C C Nb Nb C Nb Nb C C Nb Nb C C Nb Nb", "substrate_atoms": 126, "positions_from_the_learned_potential_A": [[-5.36, 5.68, 6.85], [-3.56, 8.5, 7.06], [-3.55, 10.79, 7.79], [-1.79, 7.57, 7.69], [-1.78, 9.91, 8.37], [-3.57, 6.38, 8.61], [-1.79, 7.77, 9.76], [-3.56, 10.53, 10.02], [-3.56, 6.54, 10.66], [-1.78, 9.65, 10.62], [-5.35, 5.68, 11.24], [-3.56, 8.41, 11.51], [-1.78, 9.83, 12.7], [-3.56, 6.29, 12.98], [-3.56, 8.57, 13.57], [-5.35, 5.43, 13.57], [-1.78, 7.71, 14.16], [-3.56, 10.43, 14.45], [-5.35, 5.59, 15.63], [-3.56, 8.31, 15.91], [-3.56, 10.59, 16.51], [-1.78, 7.46, 16.51], [-1.78, 9.74, 17.1], [-3.56, 12.46, 17.38], [-1.78, 7.62, 18.56], [-3.56, 10.34, 18.85], [-3.56, 6.36, 19.44], [-1.78, 9.49, 19.44], [-5.35, 5.5, 20.03], [-3.56, 8.22, 20.31], [-1.82, 9.63, 21.53], [-3.49, 12.34, 21.94], [-3.58, 8.44, 22.31], [-5.3, 5.19, 22.49], [-1.81, 7.65, 23.2], [-3.36, 10.19, 23.49], [-4.87, 5.56, 24.55], [-3.65, 8.08, 25.25], [-3.78, 10.23, 25.46], [-1.73, 7.3, 25.26], [-1.76, 9.55, 25.98], [-3.41, 12.23, 26.08], [1.77, 5.68, 6.85], [0.0, 2.24, 7.06], [0.01, 4.52, 7.79], [-5.35, 7.57, 7.69], [1.79, 3.64, 8.37], [-0.01, 0.11, 8.61], [-5.35, 7.77, 9.76], [0.0, 4.26, 10.02], [0.0, 0.28, 10.66], [1.78, 3.38, 10.62], [1.78, 5.68, 11.24], [0.0, 2.15, 11.51], [1.78, 3.57, 12.7], [0.0, 0.02, 12.98], [-0.0, 2.3, 13.57], [1.78, 5.43, 13.57], [-5.35, 7.71, 14.16], [-0.0, 4.17, 14.45], [1.78, 5.59, 15.63], [-0.0, 2.05, 15.91], [0.0, 4.33, 16.51], [-5.35, 7.46, 16.51], [1.78, 3.47, 17.1], [-0.0, 6.2, 17.38], [-5.35, 7.62, 18.56], [-0.0, 4.08, 18.85], [-0.0, 0.09, 19.44], [1.78, 3.22, 19.44], [1.78, 5.5, 20.03], [-0.0, 1.96, 20.31], [-5.17, 9.69, 21.53], [-0.11, 6.12, 21.81], [-0.08, 2.06, 22.37], [1.72, 5.32, 22.39], [-5.35, 7.68, 23.16], [0.1, 3.98, 23.18], [1.76, 5.42, 24.54], [-0.29, 1.79, 24.58], [-0.05, 4.28, 25.16], [-5.59, 7.37, 25.23], [1.49, 3.19, 25.92], [-0.11, 6.11, 26.12], [-1.8, 5.68, 6.85], [0.0, 8.5, 7.06], [-3.55, 4.52, 7.79], [1.78, 7.57, 7.69], [-1.78, 3.64, 8.37], [-0.01, 6.38, 8.61], [1.78, 7.77, 9.76], [-3.56, 4.26, 10.02], [0.0, 6.54, 10.66], [-1.78, 3.38, 10.62], [-1.78, 5.68, 11.24], [0.0, 8.41, 11.51], [-1.78, 3.57, 12.7], [-0.0, 6.29, 12.98], [0.0, 8.57, 13.57], [-1.78, 5.43, 13.57], [1.78, 7.71, 14.16], [-3.56, 4.17, 14.45], [-1.78, 5.59, 15.63], [0.0, 8.31, 15.91], [-3.56, 4.33, 16.51], [1.78, 7.46, 16.51], [-1.78, 3.47, 17.1], [-3.56, 6.2, 17.38], [1.78, 7.62, 18.56], [-3.56, 4.08, 18.85], [-0.0, 6.36, 19.44], [-1.78, 3.22, 19.44], [-1.78, 5.5, 20.03], [0.0, 8.22, 20.31], [-1.78, 3.36, 21.52], [-3.58, 6.21, 21.87], [-0.03, 8.36, 22.34], [-1.85, 5.21, 22.29], [1.71, 7.43, 22.7], [-3.58, 3.95, 23.24], [-1.79, 5.32, 24.34], [0.18, 8.28, 24.88], [-3.46, 4.2, 25.34], [1.74, 7.25, 25.75], [-1.57, 3.26, 26.27], [-2.72, 5.83, 26.55], [-4.33, 8.38, 39.23], [0.26, 6.56, 38.55], [1.16, 3.2, 38.49], [0.33, 1.31, 38.01], [-0.56, 4.51, 38.1], [-1.5, 2.49, 37.53], [-2.24, 5.63, 37.22], [-5.01, 9.87, 36.69], [1.22, 6.77, 36.68], [0.41, 4.85, 36.02], [-5.81, 7.89, 35.93], [-1.43, 5.9, 35.33], [-4.19, 10.19, 34.65], [2.09, 6.97, 34.58], [1.26, 5.05, 33.97], [-5.0, 8.19, 33.97], [-0.57, 6.18, 33.41], [0.41, 3.08, 33.2], [-0.53, 1.07, 32.64], [-1.43, 4.21, 32.64], [-4.04, 8.54, 32.0], [2.22, 5.34, 31.96], [1.27, 3.36, 31.27], [0.3, 1.37, 30.66], [-0.58, 4.43, 30.61], [-1.4, 2.51, 29.93], [-2.31, 5.65, 29.93], [-5.02, 9.86, 29.35], [1.31, 6.8, 29.22], [0.4, 4.79, 28.57], [-5.81, 7.92, 28.52], [-1.26, 5.99, 28.08], [-0.41, 2.81, 28.08], [1.02, 8.38, 39.23], [-5.09, 6.56, 38.55], [-0.62, 9.46, 38.49], [-1.45, 7.58, 38.01], [-2.34, 10.78, 38.1], [-3.28, 8.76, 37.53], [3.11, 5.63, 37.22], [-3.23, 3.61, 36.69], [-4.13, 6.77, 36.68], [-4.94, 4.85, 36.02], [-0.46, 7.89, 35.93], [-3.22, 12.17, 35.33], [-2.4, 3.93, 34.65], [-3.26, 6.97, 34.58], [-4.09, 5.05, 33.97], [0.35, 8.19, 33.97], [-5.91, 6.18, 33.41], [-1.37, 9.34, 33.2], [-2.3, 7.34, 32.63], [-3.22, 10.47, 32.65], [-2.25, 2.29, 32.02], [-3.12, 5.36, 31.96], [-0.52, 9.62, 31.3], [-1.5, 7.63, 30.62], [-2.36, 10.72, 30.64], [-3.16, 8.77, 29.92], [3.03, 5.64, 29.96], [-3.26, 3.64, 29.42], [-4.12, 6.79, 29.33], [-4.93, 4.87, 28.6], [-0.48, 7.94, 28.5], [-6.7, 6.01, 28.14], [-2.11, 9.25, 28.08]], "relaxed_positions_A": [[-5.36, 5.68, 6.85], [-3.56, 8.5, 7.06], [-3.55, 10.79, 7.79], [-1.79, 7.57, 7.69], [-1.78, 9.91, 8.37], [-3.57, 6.38, 8.61], [-1.79, 7.77, 9.76], [-3.56, 10.53, 10.02], [-3.56, 6.54, 10.66], [-1.78, 9.65, 10.62], [-5.35, 5.68, 11.24], [-3.56, 8.41, 11.51], [-1.78, 9.83, 12.7], [-3.56, 6.29, 12.98], [-3.56, 8.57, 13.57], [-5.35, 5.43, 13.57], [-1.78, 7.71, 14.16], [-3.56, 10.43, 14.45], [-5.35, 5.59, 15.63], [-3.56, 8.31, 15.91], [-3.56, 10.59, 16.51], [-1.78, 7.46, 16.51], [-1.78, 9.74, 17.1], [-3.56, 12.46, 17.38], [-1.78, 7.62, 18.56], [-3.56, 10.34, 18.85], [-3.56, 6.36, 19.44], [-1.78, 9.49, 19.44], [-5.35, 5.5, 20.03], [-3.56, 8.22, 20.31], [-1.81, 9.65, 21.51], [-3.5, 12.31, 21.88], [-3.59, 8.44, 22.34], [-5.3, 5.21, 22.52], [-1.83, 7.63, 23.14], [-3.42, 10.22, 23.46], [-4.86, 5.54, 24.54], [-3.68, 8.05, 25.09], [-3.83, 10.19, 25.48], [-1.77, 7.32, 25.28], [-1.8, 9.51, 25.88], [-3.38, 12.15, 26.06], [1.77, 5.68, 6.85], [0.0, 2.24, 7.06], [0.01, 4.52, 7.79], [-5.35, 7.57, 7.69], [1.79, 3.64, 8.37], [-0.01, 0.11, 8.61], [-5.35, 7.77, 9.76], [0.0, 4.26, 10.02], [0.0, 0.28, 10.66], [1.78, 3.38, 10.62], [1.78, 5.68, 11.24], [0.0, 2.15, 11.51], [1.78, 3.57, 12.7], [0.0, 0.02, 12.98], [0.0, 2.3, 13.57], [1.78, 5.43, 13.57], [-5.35, 7.71, 14.16], [0.0, 4.17, 14.45], [1.78, 5.59, 15.63], [0.0, 2.05, 15.91], [0.0, 4.33, 16.51], [-5.35, 7.46, 16.51], [1.78, 3.47, 17.1], [0.0, 6.2, 17.38], [-5.35, 7.62, 18.56], [0.0, 4.08, 18.85], [0.0, 0.09, 19.44], [1.78, 3.22, 19.44], [1.78, 5.5, 20.03], [0.0, 1.96, 20.31], [-5.2, 9.69, 21.5], [-0.09, 6.06, 21.78], [-0.08, 2.04, 22.39], [1.75, 5.3, 22.43], [-5.35, 7.62, 23.09], [0.08, 3.94, 23.21], [1.74, 5.43, 24.53], [-0.29, 1.6, 24.49], [-0.07, 4.38, 25.18], [-5.62, 7.34, 25.24], [1.43, 3.14, 25.84], [-0.11, 6.17, 26.12], [-1.8, 5.68, 6.85], [0.0, 8.5, 7.06], [-3.55, 4.52, 7.79], [1.78, 7.57, 7.69], [-1.78, 3.64, 8.37], [-0.01, 6.38, 8.61], [1.78, 7.77, 9.76], [-3.56, 4.26, 10.02], [0.0, 6.54, 10.66], [-1.78, 3.38, 10.62], [-1.78, 5.68, 11.24], [0.0, 8.41, 11.51], [-1.78, 3.57, 12.7], [0.0, 6.29, 12.98], [0.0, 8.57, 13.57], [-1.78, 5.43, 13.57], [1.78, 7.71, 14.16], [-3.56, 4.17, 14.45], [-1.78, 5.59, 15.63], [0.0, 8.31, 15.91], [-3.56, 4.33, 16.51], [1.78, 7.46, 16.51], [-1.78, 3.47, 17.1], [-3.56, 6.2, 17.38], [1.78, 7.62, 18.56], [-3.56, 4.08, 18.85], [0.0, 6.36, 19.44], [-1.78, 3.22, 19.44], [-1.78, 5.5, 20.03], [0.0, 8.22, 20.31], [-1.77, 3.38, 21.49], [-3.58, 6.17, 21.81], [-0.04, 8.36, 22.38], [-1.85, 5.21, 22.3], [1.7, 7.41, 22.62], [-3.56, 3.95, 23.22], [-1.78, 5.35, 24.32], [0.16, 8.24, 24.78], [-3.48, 4.17, 25.33], [1.74, 7.27, 25.75], [-1.54, 3.17, 26.11], [-2.71, 5.73, 26.5], [-4.29, 8.38, 39.18], [0.3, 6.56, 38.5], [1.19, 3.2, 38.44], [0.36, 1.31, 37.96], [-0.52, 4.51, 38.06], [-1.46, 2.49, 37.49], [-2.2, 5.63, 37.17], [-4.97, 9.87, 36.64], [1.25, 6.77, 36.64], [0.45, 4.85, 35.97], [-5.77, 7.89, 35.89], [-1.4, 5.9, 35.28], [-4.15, 10.19, 34.6], [2.13, 6.97, 34.54], [1.29, 5.05, 33.93], [-4.96, 8.19, 33.93], [-0.53, 6.18, 33.36], [0.45, 3.08, 33.15], [-0.48, 1.06, 32.58], [-1.39, 4.21, 32.59], [-4.0, 8.55, 31.96], [2.27, 5.33, 31.93], [1.31, 3.36, 31.22], [0.36, 1.37, 30.59], [-0.52, 4.42, 30.54], [-1.35, 2.51, 29.91], [-2.29, 5.66, 29.9], [-5.0, 9.88, 29.27], [1.33, 6.78, 29.22], [0.42, 4.78, 28.51], [-5.82, 7.92, 28.45], [-1.25, 6.01, 28.04], [-0.41, 2.82, 28.0], [1.06, 8.38, 39.18], [-5.05, 6.56, 38.5], [-0.59, 9.46, 38.44], [-1.42, 7.58, 37.96], [-2.3, 10.78, 38.06], [-3.25, 8.76, 37.49], [3.15, 5.63, 37.17], [-3.19, 3.61, 36.64], [-4.09, 6.77, 36.64], [-4.9, 4.85, 35.97], [-0.42, 7.89, 35.89], [-3.18, 12.17, 35.28], [-2.37, 3.93, 34.6], [-3.22, 6.97, 34.54], [-4.05, 5.05, 33.93], [0.39, 8.19, 33.93], [-5.88, 6.18, 33.36], [-1.34, 9.34, 33.15], [-2.26, 7.34, 32.58], [-3.18, 10.46, 32.59], [-2.21, 2.28, 31.97], [-3.06, 5.35, 31.93], [-0.47, 9.63, 31.24], [-1.45, 7.63, 30.57], [-2.32, 10.69, 30.56], [-3.13, 8.79, 29.88], [3.09, 5.64, 29.92], [-3.19, 3.63, 29.35], [-4.02, 6.82, 29.18], [-4.91, 4.83, 28.54], [-0.41, 7.92, 28.5], [-6.63, 5.97, 28.09], [-2.07, 9.17, 28.01]], "largest_force_eV_per_A": 0.05}, "run_times": ["structure search with the learned potential PET-MAD and D3 (192 atoms): 575 s on 16 vCPUs (AMD EPYC).", "r²SCAN+rVV10 potentials and edges of a bulk crystal in our DFT code (6 atoms): 4 s on 16 vCPUs (AMD EPYC).", "HSE06 band edges of a bulk crystal in our DFT code (6 atoms): 7 s on 16 vCPUs (AMD EPYC).", "r²SCAN+rVV10 relaxation of a slab in our DFT code, 5 runs (66 to 192 atoms): 52 to 1,443 s each on 16 vCPUs (AMD EPYC, Intel Xeon).", "r²SCAN+rVV10 single point of a slab in our DFT code, 2 runs (192 atoms): 369 to 787 s each on 60 vCPUs (Intel Xeon).", "r²SCAN+rVV10 single point of a slab in our DFT code, 3 runs (66 to 126 atoms): 48 to 269 s each on 16 vCPUs (AMD EPYC, Intel Xeon)."]}